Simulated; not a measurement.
{"formula": "Fr3NaCd2F9", "space_group": "P-3m1", "property": "plasma frequency and Fermi velocity", "method": {"name": "r²SCAN", "program": "The DFT code and BoltzTraP2 26.3.1", "known_error": "In our tests on 28 metals, its plasma frequencies missed the measured ones by 13% in the median and were mostly too high, most of all in the magnets Fe and FeSn, at 1.7 and 2.6 times the measured."}, "notes": ["BoltzTraP2 interpolated the bands from 231 irreducible k-points. The sums over the Fermi surface are at 300 K, without spin–orbit coupling. The plasma frequency is Drude's, unscreened. All electrons are taken to have one mean free path λ, which isn't calculated. Correlations that make electrons heavier are left out.", "These are the figures of the magnetic order that is given, and can change much with that order.", "The remaining notes are on the crystal's structure and ground state.", "Nearly all the compounds of Fr from which the hull is built are copies of like elements' compounds, so a missing competing phase is likelier than usual.", "Without a U, r²SCAN can turn an insulating oxide or halide with moments into a metal.", "r²SCAN can give a metal moments that are too large, or that the real one lacks, and can choose the wrong order."], "caution": "The crystal's structure or ground state is in some doubt; see the notes after the results.", "structure": {"cell": {"a": 6.372, "c": 7.83}, "sites": [["Fr", "1a", 0, 0, 0], ["Fr", "2d", "1/3", "2/3", 0.3445], ["Na", "1b", 0, 0, 0.5], ["Cd", "2d", "1/3", "2/3", 0.8366], ["F", "3e", 0.5, 0, 0], ["F", "6i", 0.1719, 0.8281, 0.6796]], "relaxed_in": "r²SCAN", "starting_structure": "a guess, made by putting other elements into another crystal's structure, with its cell estimated from like compounds, by learned potentials and a fit to DFT's volumes"}, "values": {"plasma_frequency_eV": 0.68, "rms_fermi_velocity_1e5_m_per_s": 1.2, "resistivity_times_mean_free_path_1e-16_ohm_m2": 136, "lowest_plasma_frequency_eV": 0.39, "highest_plasma_frequency_eV": 0.79, "resistivity_times_mean_free_path_along_best_axis_1e-16_ohm_m2": 104, "resistivity_times_mean_free_path_along_worst_axis_1e-16_ohm_m2": 336, "spin_polarisation_of_current_percent": -100}, "ground_state": {"method": "r²SCAN", "program": "dft", "energy_above_hull_meV_per_atom": 5, "magnetic_order": "ferromagnetic", "kind_of_order_is_decided_in_this_method": false}, "notes_on_the_results": {"notes": ["The plasma frequency is 0.79 eV in the ab plane and 0.39 along c, with a root mean square of 0.68.", "The resistivity times λ is 104 × 10⁻¹⁶ Ω m² in the ab plane and 336 along c, with a harmonic mean of 136.", "The mean plasma frequency is 0.00 eV for the majority spin and 0.68 eV for the minority spin, which add in squares. In these sums the two spins have 0.00 and 0.23 states per eV and atom. With one relaxation time, the current's spin polarisation is 100%, in favour of the minority spin.", "The remaining notes are on the crystal's structure and ground state.", "The magnetic order is undecided, since a rougher run with opposed spins, which are slight within the atomic spheres, ended near or below parallel spins and wasn't followed up.", "The ground state's Fermi level lies about 0.1 eV below a gap of about 5.0 eV, with 1 hole between them for every 15 atoms.", "Spin–orbit coupling takes the ground state's density of states at the Fermi level from 0.24 to 0.41 per eV per atom."]}, "run_times": {"this_property": ["r²SCAN single point with band energies, 5 runs (15 atoms, 448 k-points, spin-polarised): from 43 s (bands at 231 k-points) to 3.6 min (bands at 320 k-points) on 16 vCPUs, summing to 9.5 min.", "BoltzTraP2, band interpolation and Boltzmann transport, 3 runs (15 atoms, 14 bands): from 4 s (38 irreducible k-points) to 4 s (231 irreducible k-points) on 4 vCPUs (AMD EPYC), summing to 12 s.", "Together these used 2.5 vCPU-hours."]}}